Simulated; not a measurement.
{"property": "ideal tensile strength", "host": "W", "host_structure": "bcc", "load": "tension along [1 0 0]", "guest": "Y on 1 of 16 W sites", "cell": "W15Y", "series": ["The ideal strength of bcc W in tension along [1 0 0], with a guest on 1 of 16 W sites", "The ideal strength of bcc W in tension along [1 0 0], by its share of Y on W sites"], "definition": "The crystal is stretched along [1 0 0], which is z, with its atoms and the other five stresses relaxed. The x axis is along [0 1 0]. The guests form an ordered, neutral superlattice, whether or not so much would dissolve. Its planes of guests can set the peak, so a random solution's strength may be quite different. The ideal strength is the first peak of the true stress against the engineering strain, along a path that keeps the cell's periodicity and the symmetry that the load leaves. It is an upper bound for a crystal with no defects, and real ones usually fail far below it.", "method": "r²SCAN, PBEsol and RPBE each relaxed the crystal and followed its own path, in VASP 6.6.1 (a patched build), in a cell of 16 atoms with 432 k-points and Methfessel–Paxton smearing of 0.2 eV. All values are from plane waves to 600 eV and the PAW datasets W_sv_GW and Y_sv. Stresses were corrected for the basis's Pulay stress. An optimiser of ours relaxed whatever the load's symmetry leaves free, until what was left should change the stress by about 1% or 0.02 GPa, though a point, even the peak, can be some 6% high where the crystal is about to give way. The highest point was then nudged, within that symmetry, and relaxed again more tightly. A fall of under 2% or 0.12 GPa isn't counted as a peak. The peak is the highest calculated point, so its strain can be off by half a step, and its stress can be about 2% low. The runs had no spin, and at the highest stress a start from parallel moments found no lower state. With no load, the cell was also relaxed from a shake, which found nothing over 0.015 eV lower. The pure host's path, on its own usual k-mesh, was tested near its highest stress, and further back if it was unstable there. The test took the phonons by finite displacements (Phonopy), at the 32 wavevectors of a supercell of 32 atoms with 216 k-points, and long waves in every direction from the elastic constants under that stress. It misses instabilities at other wavevectors, and any that has healed by that strain. Wavevectors are in the conventional cell's reciprocal vectors. There is no spin–orbit coupling, zero-point motion or temperature.", "known_errors": "Values of this sort haven't been checked against measurements. In a sample of cases, a finer k-mesh with less smearing moved most peaks by under 1%, but several metals' by up to 7%. Where a curve pauses, the mesh can also decide whether that pause counts as the first peak, and so change the value severalfold. Single points in a second code, our DFT code, on the same structures gave most peak stresses within 2%, and all over 1 GPa within 6%. A metal's first slope is less certain than its peak. In tests of a metal with a guest, the finer mesh moved changes from the pure host of under 20% by up to 2 percentage points, so a smaller change means little.", "peak_stress_GPa": {"r2SCAN": 28.0, "PBEsol": 26.5, "RPBE": 23.9}, "agreement": "The methods span 4.1 GPa, or 16% of their mean size.", "strain_at_the_peak_percent": {"r2SCAN": 15.0, "PBEsol": 15.0, "RPBE": 15.0}, "how_the_path_ends": {"r2SCAN, PBEsol and RPBE": "The stress passes through a smooth peak."}, "earlier_instability": "Whether a distortion that the path forbids sets in earlier wasn't tested. In r²SCAN, in the pure host, no tested phonon or long wave is clearly unstable at a strain of 12.5%, where the stress is 96% of its highest.", "pure_host_peak_stress_on_the_same_k_points_GPa": {"r2SCAN": 32.3, "PBEsol": 29.8, "RPBE": 27.4}, "change_from_the_pure_host_percent": {"r2SCAN": -13.3, "PBEsol": -11.3, "RPBE": -12.8}, "agreement_on_the_change": "The methods agree on the sign. They span 2 percentage points, or 16% of their mean size.", "unstrained_crystal": {"space_group": "Pm-3m (221)", "conventional_cell_to_which_the_indices_refer_as_a_mean_over_the_supercell": {"r2SCAN": {"a_ang": 3.194}, "PBEsol": {"a_ang": 3.179}, "RPBE": {"a_ang": 3.224}}, "volume_that_the_guest_adds_good_to_about_1_r2SCAN_ang3": 6.6, "structure_r2SCAN": {"cell_ang": [[0.0, 6.388, 0.0], [6.388, 0.0, 0.0], [0.0, 0.0, -6.388]], "atoms_ang": ["W 1.626 4.762 -4.762", "W 4.762 1.626 -4.762", "W 0.000 0.000 -3.194", "W 1.626 1.626 -1.626", "W 3.194 0.000 0.000", "W 0.000 3.194 0.000", "W 1.626 1.626 -4.762", "W 3.194 3.194 -3.194", "W 4.762 1.626 -1.626", "W 1.626 4.762 -1.626", "W 3.194 3.194 0.000", "W 4.762 4.762 -4.762", "W 0.000 3.194 -3.194", "W 3.194 0.000 -3.194", "W 4.762 4.762 -1.626", "Y 0.000 0.000 0.000"]}}, "path_r2SCAN": {"columns": ["strain_percent", "stress_GPa", "energy_meV_per_atom", "volume_change_percent", "strain_along_x_percent", "strain_along_y_percent", "the_W–W_bond_that_stretches_most_ang"], "rows": ["0.0 | 0.02 | 0.0 | 0.0 | 0.0 | 0.0 | 3.253", "1.0 | 3.72 | 1.9 | 0.4 | -0.3 | -0.3 | 3.289", "2.5 | 8.93 | 11.5 | 1.1 | -0.7 | -0.7 | 3.344", "5.0 | 16.4 | 43.4 | 2.2 | -1.3 | -1.3 | 3.437", "7.5 | 21.9 | 90.9 | 3.2 | -2.0 | -2.0 | 3.535", "10.0 | 25.4 | 148.3 | 4.1 | -2.7 | -2.7 | 3.638", "12.5 | 27.6 | 211.9 | 4.8 | -3.5 | -3.5 | 3.752", "15.0 | 28.0 | 277.7 | 5.4 | -4.3 | -4.3 | 3.881", "17.5 | 27.4 | 341.8 | 5.9 | -5.1 | -5.1 | 4.014"]}, "path_PBEsol_strain_percent_and_stress_GPa": "0.0 -0.02; 1.0 3.67; 2.5 8.82; 5.0 16.2; 7.5 21.5; 10.0 24.9; 12.5 26.4; 15.0 26.5; 17.5 25.7", "path_RPBE_strain_percent_and_stress_GPa": "0.0 0.0; 1.0 3.31; 2.5 7.96; 5.0 14.6; 7.5 19.3; 10.0 22.3; 12.5 23.8; 15.0 23.9; 17.5 23.2", "at_the_highest_stress_r2SCAN": {"space_group": "P4/mmm (123)", "stresses_xx_yy_zz_yz_xz_xy_GPa_tension_positive": [0.0, 0.0, 28.0, 0.0, 0.0, 0.0], "bonds_in_the_cell_with_their_lengths_unstrained_and_here_ang": ["4 W–W: 3.25 to 3.88", "2 W–Y: 3.19 to 3.67", "6 W–W: 3.19 to 3.67", "4 W–W: 3.14 to 3.47", "8 W–W: 2.75 to 2.88", "16 W–W: 2.78 to 2.91", "8 W–Y: 2.82 to 2.93", "4 more sets", "4 W–Y: 3.19 to 3.06", "8 W–W: 3.14 to 3.01", "8 W–W: 3.25 to 3.11"], "structure": {"cell_ang": [[0.0, 6.116, 0.0], [6.116, 0.0, 0.0], [0.0, 0.0, -7.347]], "atoms_ang": ["W 1.553 4.562 -5.406", "W 4.562 1.553 -5.406", "W 0.000 0.000 -3.673", "W 1.553 1.553 -1.940", "W 3.058 0.000 0.000", "W 0.000 3.058 0.000", "W 1.553 1.553 -5.406", "W 3.058 3.058 -3.673", "W 4.562 1.553 -1.940", "W 1.553 4.562 -1.940", "W 3.058 3.058 0.000", "W 4.562 4.562 -5.406", "W 0.000 3.058 -3.673", "W 3.058 0.000 -3.673", "W 4.562 4.562 -1.940", "Y 0.000 0.000 0.000"]}}, "run_times": ["r²SCAN relaxation of the crystal, in VASP, 2 runs (1 atoms): 32 to 237 s each on 16 vCPUs (AMD EPYC).", "r²SCAN relaxations of the crystal with its guest, in VASP (16 atoms): 1,224 s on 32 vCPUs (AMD EPYC).", "r²SCAN relaxations along the path, in VASP, 4 runs (16 atoms): 850 to 1,451 s each on 32 vCPUs (AMD EPYC).", "r²SCAN relaxations along the path, in VASP, 2 runs (1 atoms): 268 to 558 s each on 16 vCPUs (AMD EPYC, Intel Xeon).", "r²SCAN phonons and stiffness of the unstrained crystal, in VASP (32 atoms): 3,227 s on 32 vCPUs (AMD EPYC).", "r²SCAN phonons and stiffness of the strained crystal, in VASP (32 atoms): 3,021 s on 32 vCPUs (AMD EPYC).", "r²SCAN single point at the peak, and a trial of moments, in VASP (16 atoms): 1,056 s on 32 vCPUs (Intel Xeon).", "PBEsol relaxation of the crystal, in VASP (16 atoms): 191 s on 32 vCPUs (AMD EPYC).", "PBEsol relaxations along the path, in VASP, 2 runs (16 atoms): 842 to 1,325 s each on 32 vCPUs (AMD EPYC).", "PBEsol relaxation of the crystal, in VASP (1 atoms): 34 s on 16 vCPUs (Intel Xeon).", "PBEsol relaxations along the path, in VASP (1 atoms): 265 s on 16 vCPUs (AMD EPYC).", "RPBE relaxation of the crystal, in VASP (16 atoms): 242 s on 32 vCPUs (AMD EPYC).", "RPBE relaxations along the path, in VASP, 3 runs (16 atoms): 316 to 1,365 s each on 32 vCPUs (AMD EPYC, Intel Xeon).", "RPBE relaxation of the crystal, in VASP (1 atoms): 74 s on 16 vCPUs (AMD EPYC).", "RPBE relaxations along the path, in VASP (1 atoms): 141 s on 16 vCPUs (Intel Xeon)."]}